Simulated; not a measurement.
{"material": "I-42d AgGaS₂(110) on I-42d MgSiAs₂(110)", "family": "junctions of semiconductors and insulators", "design": {"substrate": "MgSiAs2", "film": "AgGaS2", "fit": 1}, "method": "One abrupt interface between two stoichiometric slabs in vacuum, at 0 K, with the film strained to the substrate. Indices are on the axes of each space group's standard setting. Each crystal was relaxed beforehand in r²SCAN+rVV10 in VASP. The learned potential PET-MAD ranked its faces and endings, and with D3 chose the arrangement, and but for magnetic metals and some other magnets set the film's thinning and inner displacements and each slab's far face, which DFT holds as they are. r²SCAN+rVV10 in our DFT code (PAW, 480 eV, dipole correction) relaxed up to 6 Å on each side of the interface, and the same atoms of each slab alone, for up to three pairs of endings. The values are those of the pair with the highest work of separation less the cost of its two cuts, which is the potential's less what the bare slabs gain in DFT. Band edges are those of the unstrained bulk crystals in HSE06, plus any spin–orbit shift from r²SCAN in VASP, lined up by the atoms' potentials in each slab's middle, and followed to the interface along any field there.", "check_against_measurements": {"summary": "The valence offsets were compared with published measurements on 103 pairs, whatever face was measured, and the conduction offsets on 40, many of them derived from measured gaps. They were 0.91 and 0.93 eV off (root mean square). Half of the valence offsets were within 0.38 eV, but 19 missed by over 1 eV, and the worst by 3.9 eV. Sorted afterwards, those with a face that is said to be made neutral by a partly filled plane, or with a warning of a field, did no better than predicting no change, and those with a gap of over 6 eV were about 1.2 eV off. The work and the dipole are unchecked. About a fifth of the library was added after this comparison: most of its magnets, ordered alloys and semimetals, every crystal of over 24 atoms, and those with Pr, Nd or a noble gas.", "properties": {"valence offset": {"bar": "missed, with a mean error in a change of 0.92 eV, against a bar of 0.35 and 1.76 for predicting no change", "least_change_taken_as_resolved": "0.95 eV"}, "conduction offset": {"bar": "missed, with a mean error in a change of 0.70 eV, against a bar of 0.35 and 1.42 for predicting no change", "least_change_taken_as_resolved": "0.95 eV"}}}, "known_limit": "Our DFT code often warns that a k-mesh, which is shifted off Γ, lacks the crystal's symmetry. For 107 bulk crystals with that warning, the HSE06 gaps were within 0.1 eV of VASP's. Its effect on the slabs is untested.", "warnings": ["Nothing tests how far the two crystals would react in time, or whether this interface could be grown. Other faces, endings or oxygen contents can give very different values."], "substrate": {"formula": "MgSiAs2", "space_group": "I-42d", "lattice_lengths_A": [5.901, 5.901, 10.67], "face": "(110)", "cells_in_the_ending": 1, "outer_planes_before_relaxing": "MgSiAs, As at 0.3 Å, MgSiAs at 2.2 Å, As at 2.4 Å", "on_the_relaxed_bare_face": "each element's outermost atom lies at a depth of 0.0 Å for As, 0.8 Å for Mg and 0.9 Å for Si", "hse06_gap_eV": 1.76, "r2scan_rvv10_gap_without_spin_orbit_coupling_eV": 1.47, "spin_orbit_coupling_included": true, "bare_ionisation_energy_eV": 5.51, "bare_electron_affinity_eV": 3.75}, "film": {"formula": "AgGaS2", "space_group": "I-42d", "lattice_lengths_A": [5.735, 5.735, 10.313], "face": "(110)", "cells_in_the_ending": 1, "outer_planes_before_relaxing": "AgGaS, S at 0.3 Å, AgGaS at 2.1 Å, S at 2.3 Å", "on_the_relaxed_bare_face": "each element's outermost atom lies at a depth of 0.0 Å for S, 0.9 Å for Ag and 1.0 Å for Ga", "note": "The lattice lengths are the unstrained crystal's, and the bare levels the strained film's.", "hse06_gap_eV": 2.27, "r2scan_rvv10_gap_without_spin_orbit_coupling_eV": 1.56, "spin_orbit_coupling_included": true, "bare_ionisation_energy_eV": 6.52, "bare_electron_affinity_eV": 4.25}, "fit": "1 cell of AgGaS₂(110) on 1 of MgSiAs₂(110), with [1-11] along [1-11], in 44.5 Å² and 88 atoms; the film is strained by +3.5% and +2.9% in the plane and −2.9% along its normal", "values": {"valence_offset_eV": -0.73, "conduction_offset_eV": -0.21, "work_of_separation_J_per_m2": 1.51, "shortest_distance_across_A": 2.2, "interface_dipole_eV": 0.29, "alignment": "staggered (type II), with the lower conduction edge in AgGaS₂ and the higher valence edge in MgSiAs₂"}, "standard_errors": {}, "definitions": {"valence_offset_eV": "The film's valence edge less the substrate's.", "conduction_offset_eV": "The film's conduction edge less the substrate's.", "work_of_separation_J_per_m2": "The energy to part the interface into two relaxed slabs, with the film still strained.", "shortest_distance_across_A": "The shortest distance between an atom of the substrate and one of the film.", "interface_dipole_eV": "How far joining raises the film's levels against the substrate's, from where a common vacuum level puts them."}, "search": ["the learned potential PET-MAD, with D3's dispersion, relaxed 32 placings, and has a work of separation of 1.50 J/m² for this one", "MgSiAs₂ ends, before relaxing and in one cell of its face, in MgSiAs, As at 0.3 Å, MgSiAs at 2.2 Å, As at 2.4 Å", "AgGaS₂ ends, before relaxing and in one cell of its face, in AgGaS, S at 0.3 Å, AgGaS at 2.1 Å, S at 2.3 Å"], "other_endings": [], "bonding": "shortest distance across 2.20 Å (S–Si, the film's atom first); contacts within 1.17 times their covalent radii and 0.7 Å of both atoms' shortest: S–Si 2.2 per nm² at 2.20 Å, Ga–As 2.2 per nm² at 2.40 Å, S–Mg 2.2 per nm² at 2.48 Å, Ag–As 2.2 per nm² at 2.55 Å", "structure": {"cell_A": [[6.773, 0.0, 0.0], [-1.632, 6.573, 0.0], [0.0, 0.0, 57.6]], "symbols": "As Mg Si As As Mg Si As As Mg Si As As Mg Si As As Mg Si As As Mg Si As As Mg Si As As Mg Si As As Mg Si As As Mg Si As As Mg Si As S Ag Ga S S Ag Ga S S Ag Ga S S Ag Ga S S Ag Ga S S Ag Ga S S Ag Ga S S Ag Ga S S Ag Ga S S Ag Ga S S Ag Ga S", "substrate_atoms": 44, "positions_from_the_learned_potential_A": [[2.39, 0.63, 7.07], [2.84, 3.06, 7.86], [-1.13, 6.44, 7.95], [5.25, 4.17, 7.51], [5.78, 0.91, 9.4], [3.32, 0.01, 9.49], [-0.79, 3.27, 9.57], [1.44, 4.01, 9.8], [4.84, 3.98, 11.53], [5.12, 6.57, 11.68], [2.59, 3.29, 11.71], [2.43, 0.93, 11.82], [1.61, 4.23, 13.62], [-0.82, 3.29, 13.77], [3.39, -0.0, 13.77], [5.63, 0.7, 13.92], [2.24, 0.7, 15.71], [2.57, 3.29, 15.86], [0.0, 0.0, 15.86], [5.0, 4.23, 16.01], [5.81, 0.94, 17.79], [1.75, 6.57, 17.94], [-0.82, 3.29, 17.94], [1.43, 3.99, 18.09], [4.81, 3.99, 19.88], [0.0, 0.0, 20.03], [2.57, 3.29, 20.03], [2.43, 0.94, 20.18], [1.61, 4.23, 21.96], [-0.82, 3.29, 22.11], [3.39, -0.0, 22.11], [5.63, 0.7, 22.26], [2.24, 0.72, 24.03], [2.57, 3.3, 24.22], [6.77, 0.0, 24.2], [5.01, 4.23, 24.35], [5.81, 0.95, 26.13], [1.76, 6.57, 26.23], [-0.82, 3.3, 26.29], [1.43, 4.0, 26.46], [4.86, 3.98, 28.25], [6.77, 0.01, 28.37], [2.62, 3.24, 28.34], [2.42, 0.91, 28.43], [1.56, 3.73, 50.53], [2.24, 5.94, 49.62], [-0.18, 2.91, 49.54], [6.07, 0.74, 49.92], [5.1, 4.01, 48.25], [2.54, 3.15, 48.27], [-1.42, 6.3, 48.11], [2.38, 0.53, 47.93], [5.79, 0.46, 46.26], [-0.58, 3.0, 46.13], [1.95, 6.37, 46.13], [1.79, 4.06, 45.99], [2.62, 0.77, 44.29], [-1.39, 6.32, 44.15], [2.77, 3.07, 44.15], [4.97, 3.77, 44.02], [1.58, 3.77, 42.32], [1.99, 6.32, 42.18], [-0.62, 3.07, 42.18], [6.0, 0.77, 42.04], [5.19, 4.06, 40.35], [2.81, 3.04, 40.21], [-1.43, 6.36, 40.21], [2.4, 0.49, 40.08], [5.78, 0.48, 38.38], [-0.58, 3.03, 38.24], [1.95, 6.36, 38.24], [1.8, 4.05, 38.1], [2.62, 0.77, 36.41], [-1.39, 6.32, 36.27], [2.77, 3.07, 36.27], [4.97, 3.77, 36.14], [1.59, 3.75, 34.42], [2.02, 6.27, 34.36], [-0.62, 3.08, 34.31], [5.99, 0.77, 34.17], [5.19, 4.06, 32.47], [2.84, 3.02, 32.29], [-1.42, 6.36, 32.37], [2.4, 0.47, 32.26], [5.73, 0.53, 30.56], [-0.64, 3.09, 30.27], [1.86, 6.46, 30.32], [1.79, 4.1, 30.19]], "relaxed_positions_A": [[2.39, 0.63, 7.07], [2.84, 3.06, 7.86], [-1.13, 6.44, 7.95], [5.25, 4.17, 7.51], [5.78, 0.91, 9.4], [3.32, 0.01, 9.49], [-0.79, 3.27, 9.57], [1.44, 4.01, 9.8], [4.84, 3.98, 11.53], [5.12, 6.57, 11.68], [2.59, 3.29, 11.71], [2.43, 0.93, 11.82], [1.61, 4.23, 13.62], [-0.82, 3.29, 13.77], [3.39, 0.0, 13.77], [5.63, 0.7, 13.92], [2.24, 0.7, 15.71], [2.57, 3.29, 15.86], [0.0, 0.0, 15.86], [5.0, 4.23, 16.01], [5.81, 0.94, 17.79], [1.75, 6.57, 17.94], [-0.82, 3.29, 17.94], [1.43, 3.99, 18.09], [4.81, 3.99, 19.88], [0.0, 0.0, 20.03], [2.57, 3.29, 20.03], [2.43, 0.94, 20.18], [1.61, 4.23, 21.96], [-0.82, 3.29, 22.11], [3.39, 0.0, 22.11], [5.63, 0.7, 22.26], [2.23, 0.72, 24.03], [2.57, 3.3, 24.22], [6.77, 0.0, 24.2], [5.0, 4.23, 24.35], [5.81, 0.95, 26.14], [1.76, 6.58, 26.24], [-0.82, 3.3, 26.29], [1.42, 4.0, 26.47], [4.85, 3.99, 28.25], [6.77, 0.01, 28.38], [2.62, 3.24, 28.35], [2.43, 0.92, 28.45], [1.57, 3.72, 50.53], [2.24, 5.93, 49.63], [-0.17, 2.9, 49.55], [6.07, 0.73, 49.93], [5.1, 4.0, 48.26], [2.55, 3.14, 48.28], [-1.41, 6.29, 48.11], [2.38, 0.52, 47.94], [5.8, 0.44, 46.27], [-0.57, 2.99, 46.14], [1.96, 6.36, 46.13], [1.79, 4.05, 46.0], [2.62, 0.76, 44.3], [-1.39, 6.31, 44.16], [2.78, 3.06, 44.16], [4.97, 3.76, 44.03], [1.59, 3.76, 42.33], [1.99, 6.31, 42.19], [-0.61, 3.06, 42.19], [6.0, 0.75, 42.05], [5.19, 4.04, 40.36], [2.82, 3.03, 40.22], [-1.43, 6.35, 40.22], [2.4, 0.48, 40.09], [5.79, 0.47, 38.39], [-0.58, 3.02, 38.25], [1.96, 6.34, 38.25], [1.8, 4.04, 38.11], [2.62, 0.76, 36.42], [-1.39, 6.31, 36.28], [2.78, 3.06, 36.28], [4.97, 3.76, 36.15], [1.6, 3.74, 34.44], [2.02, 6.27, 34.34], [-0.61, 3.07, 34.31], [6.0, 0.77, 34.18], [5.2, 4.05, 32.48], [2.83, 3.02, 32.28], [-1.41, 6.35, 32.37], [2.41, 0.47, 32.26], [5.74, 0.53, 30.58], [-0.67, 3.08, 30.27], [1.87, 6.44, 30.32], [1.78, 4.09, 30.2]], "largest_force_eV_per_A": 0.033}, "run_times": ["structure search with the learned potential PET-MAD and D3 (88 atoms): 182 s on 16 vCPUs (Intel Xeon).", "r²SCAN+rVV10 potentials and edges of a bulk crystal in our DFT code, 2 runs (8 atoms): 6 to 14 s each on 16 vCPUs (AMD EPYC, Intel Xeon).", "HSE06 band edges of a bulk crystal in our DFT code, 2 runs (8 atoms): 11 to 16 s each on 16 vCPUs (AMD EPYC).", "r²SCAN+rVV10 relaxation of a slab in our DFT code, 3 runs (44 to 88 atoms): 110 to 333 s each on 16 vCPUs (Intel Xeon).", "r²SCAN+rVV10 single point of a slab in our DFT code, 3 runs (44 to 88 atoms): 54 to 254 s each on 16 vCPUs (Intel Xeon)."]}